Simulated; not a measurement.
{"series": "Adsorption of compounds of Mo on chlorinated rutile TiO₂(110), with 2.6 terminal Cl and 2.6 bridging Cl per nm²", "what_changes": "the ligands", "about": "These values are gathered from the members' own records, and the series may have further members that aren't given here. A pair of members is compared in the methods that have both. The methods disagree on it if two put it in opposite orders, each by more than any stated margin, and it's otherwise too close to tell if one is within that margin. Signs are counted likewise. A percentage is null where the mean size is within the margin. Agreement between methods doesn't show that they're right.", "quantities": [{"quantity": "adsorption energy, in eV", "methods_and_checks": ["Plane-wave PAW DFT, with one adsorbate in a periodic slab's cell. A learned potential proposed the poses, r²SCAN+rVV10 relaxed the best, and the other functionals took its lowest structure, which they relaxed again on metals and left as it was elsewhere, so another form may be lower in them. Each value is for the lowest structure found in which the adsorbate stays whole, counted from the clean slab and the free adsorbate, and is negative for binding. A member that reacted in every start, or in effect in its lowest structure, is missing. Reactions weren't searched for and no barrier was calculated, so a member with no remark on a lower product may be only metastable too. Members can also differ in their cell, as each one's coverage shows, and unlike surfaces in their slab's thickness and in how fully they're ended."], "members": [{"member": "MoO2Cl2", "note": "0.9 per nm²; O bonded to the surface's Ti at 2.25 Å; its class is unchecked against measurements", "r²SCAN+rVV10": -1.37, "rev-vdW-DF2": -1.07, "RPBE-D3": -1.13, "HSE06-D3": -1.53, "ωB97M-V": -1.37}, {"member": "MoCl5", "note": "0.9 per nm²; Cl bonded to the surface's Ti at 2.51 Å; its class is unchecked against measurements", "r²SCAN+rVV10": -1.09, "rev-vdW-DF2": -0.88, "RPBE-D3": -0.77, "HSE06-D3": -1.38, "ωB97M-V": -1.13}, {"member": "MoF6", "note": "0.9 per nm²; F bonded to the surface's Ti at 2.30 Å; its class is unchecked against measurements", "r²SCAN+rVV10": -0.86, "rev-vdW-DF2": -0.58, "RPBE-D3": -0.57, "HSE06-D3": -0.85, "ωB97M-V": -0.82}, {"member": "Mo(CO)6", "note": "0.9 per nm²; O bonded to the surface's Ti at 2.28 Å; its class is unchecked against measurements", "r²SCAN+rVV10": -0.89, "rev-vdW-DF2": -0.68, "RPBE-D3": -0.64, "HSE06-D3": -1.03, "ωB97M-V": -0.96}], "agreement": {"margin": 0.05, "all methods": {"on_each_member's_sign": {"agree": 4, "disagree": 0}, "on_each_pair's_order": {"agree": 5, "disagree": 0, "too_close_to_tell": 1}}, "rev-vdW-DF2 against r²SCAN+rVV10": {"on_each_member's_sign": {"agree": 4, "disagree": 0}, "on_each_pair's_order": {"agree": 5, "disagree": 0, "too_close_to_tell": 1}, "mean_difference": 0.25, "mean_absolute_difference_as_percent_of_the_mean_size": 23.8, "mean_absolute_difference_in_changes_between_members_as_percent_of_their_mean_size": 19.7}, "RPBE-D3 against r²SCAN+rVV10": {"on_each_member's_sign": {"agree": 4, "disagree": 0}, "on_each_pair's_order": {"agree": 5, "disagree": 0, "too_close_to_tell": 1}, "mean_difference": 0.275, "mean_absolute_difference_as_percent_of_the_mean_size": 26.1, "mean_absolute_difference_in_changes_between_members_as_percent_of_their_mean_size": 16.2}, "HSE06-D3 against r²SCAN+rVV10": {"on_each_member's_sign": {"agree": 4, "disagree": 0}, "on_each_pair's_order": {"agree": 5, "disagree": 0, "too_close_to_tell": 1}, "mean_difference": -0.145, "mean_absolute_difference_as_percent_of_the_mean_size": 14.3, "mean_absolute_difference_in_changes_between_members_as_percent_of_their_mean_size": 53.2}, "ωB97M-V against r²SCAN+rVV10": {"on_each_member's_sign": {"agree": 4, "disagree": 0}, "on_each_pair's_order": {"agree": 5, "disagree": 0, "too_close_to_tell": 1}, "mean_difference": -0.0175, "mean_absolute_difference_as_percent_of_the_mean_size": 3.6, "mean_absolute_difference_in_changes_between_members_as_percent_of_their_mean_size": 21.4}}}]}